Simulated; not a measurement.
{"series": "The 180° wall on (21-30), an IDB* with a kink every 2½ cells, whose step moves those kinks, in AlN with about 17% of its Al replaced, in arrangement 3", "what_changes": "the guests", "about": "These values are gathered from the members' own records, and the series may have further members that aren't given here. A pair of members is compared in the methods that have both. The methods disagree on it if two put it in opposite orders, each by more than any stated margin, and it's otherwise too close to tell if one is within that margin. Signs are counted likewise. A percentage is null where the mean size is within the margin. Agreement between methods doesn't show that they're right.", "quantities": [{"quantity": "the wall's energy, in mJ/m²", "methods_and_checks": ["Plane-wave PAW DFT at 0 K in the DFT code. The structures are r²SCAN+rVV10's, and the other methods are single points on those, scaled to their own lattices. No directly measured wall energy was found to check these against."], "members": [{"member": "B", "r²SCAN+rVV10": 291.0, "r²SCAN": 269.0, "PBEsol": 301.0, "LDA": 327.0, "HSE06": 281.0}, {"member": "Ga", "r²SCAN+rVV10": 316.0, "r²SCAN": 301.0, "PBEsol": 307.0, "LDA": 325.0, "HSE06": 303.0}, {"member": "Sc", "r²SCAN+rVV10": 234.0, "r²SCAN": 224.0, "PBEsol": 223.0, "LDA": 234.0, "HSE06": 222.0}, {"member": "Y", "r²SCAN+rVV10": 229.0, "r²SCAN": 220.0, "PBEsol": 217.0, "LDA": 228.0, "HSE06": 215.0}], "agreement": {"margin": 10.0, "all methods": {"on_each_member's_sign": {"agree": 4, "disagree": 0}, "on_each_pair's_order": {"agree": 4, "disagree": 0, "too_close_to_tell": 2}}, "r²SCAN against r²SCAN+rVV10": {"on_each_member's_sign": {"agree": 4, "disagree": 0}, "on_each_pair's_order": {"agree": 5, "disagree": 0, "too_close_to_tell": 1}, "mean_difference": -14.0, "mean_absolute_difference_as_percent_of_the_mean_size": 5.2, "mean_absolute_difference_in_changes_between_members_as_percent_of_their_mean_size": 13.8}, "PBEsol against r²SCAN+rVV10": {"on_each_member's_sign": {"agree": 4, "disagree": 0}, "on_each_pair's_order": {"agree": 4, "disagree": 0, "too_close_to_tell": 2}, "mean_difference": -5.5, "mean_absolute_difference_as_percent_of_the_mean_size": 3.9, "mean_absolute_difference_in_changes_between_members_as_percent_of_their_mean_size": 21.4}, "LDA against r²SCAN+rVV10": {"on_each_member's_sign": {"agree": 4, "disagree": 0}, "on_each_pair's_order": {"agree": 4, "disagree": 0, "too_close_to_tell": 2}, "mean_difference": 11.0, "mean_absolute_difference_as_percent_of_the_mean_size": 4.3, "mean_absolute_difference_in_changes_between_members_as_percent_of_their_mean_size": 37.7}, "HSE06 against r²SCAN+rVV10": {"on_each_member's_sign": {"agree": 4, "disagree": 0}, "on_each_pair's_order": {"agree": 5, "disagree": 0, "too_close_to_tell": 1}, "mean_difference": -12.2, "mean_absolute_difference_as_percent_of_the_mean_size": 4.6, "mean_absolute_difference_in_changes_between_members_as_percent_of_their_mean_size": 4.1}}}]}